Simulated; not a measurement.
{"material": "amorphous As₂₁Ge₇Se₇₂", "family": "chalcogenide glasses", "design": {"Ge": 7, "As": 21, "Sb": 0, "Si": 0, "Ga": 0, "chalcogens": {"Se": 100}}, "nominal_atomic_percent": {"As": 21, "Ge": 7, "Se": 72.0}, "method": "One small cell of this glass, which a learned potential quenched from the melt. r²SCAN-D3 in the DFT code relaxed the atoms without spin, in a cell whose volume the potential had set, and HSE06 was run on the result. A gap lies between a cell's highest filled and lowest empty levels at Γ. The gap without tail states leaves about four orbitals per hundred atoms out of each band. The formation energy is from the elements' crystals, with no correction. The quench is many orders of magnitude faster than any real melt's, and the glass has no hydrogen or pores, so a deposited film may be denser or lighter. This composition may crystallise or unmix when it is really melted. In tests r²SCAN-D3 lowered the potential's resting cells by 20 to 75 meV/atom, so the potential's structures are approximate.", "check_against_measurements": "None of these values has been checked against measurements.", "atoms_in_the_cell": {"As": 16, "Ge": 6, "Se": 57}, "shows_crystalline_order": false, "formation_energy_ev_per_atom": -0.041, "r2scan_gap_ev": 1.376, "r2scan_gap_without_tail_states_ev": 1.764, "hse06_gap_ev": 1.957, "hse06_gap_without_tail_states_ev": 2.351, "relaxation": {"converged": true, "steps": 20, "energy_change_ev": -1.919, "largest_force_left_ev_per_angstrom": 0.054}, "structure_from_the_learned_potential": {"cubic_cell_side_angstrom": 13.499, "positions_angstrom": {"As": [[2.575, 5.416, 8.649], [7.516, 12.347, 10.288], [11.537, 11.871, 9.8], [13.385, 3.076, 7.663], [11.561, 8.732, 3.319], [10.365, 9.001, 12.171], [3.866, 5.075, 2.581], [6.476, 2.769, 6.36], [5.231, 1.068, 13.406], [3.955, 8.317, 4.435], [2.97, 8.407, 11.293], [10.409, 3.625, 5.813], [7.11, 3.691, 9.725], [10.222, 7.202, 5.937], [0.137, 10.214, 7.79], [5.2, 7.582, 10.439]], "Ge": [[4.799, 5.715, 11.998], [2.852, 3.28, 5.864], [11.111, 1.867, 3.305], [7.797, 3.653, 13.426], [6.256, 10.768, 5.018], [8.417, 10.136, 7.642]], "Se": [[4.365, 13.136, 1.673], [8.127, 10.037, 10.008], [8.585, 12.425, 6.962], [8.343, 11.856, 4.657], [5.217, 6.25, 4.172], [3.987, 13.361, 10.623], [10.563, 9.187, 7.273], [7.0, 12.052, 12.655], [6.541, 9.06, 6.665], [5.329, 11.924, 9.349], [9.299, 8.1, 3.896], [7.57, 1.838, 8.278], [4.41, 2.855, 7.62], [12.248, 3.728, 4.206], [11.124, 6.06, 9.983], [12.472, 7.319, 5.057], [2.838, 6.648, 12.956], [3.86, 10.208, 12.649], [6.637, 5.74, 13.488], [4.214, 3.552, 11.202], [6.797, 2.111, 1.431], [1.174, 1.631, 6.213], [12.485, 8.79, 13.384], [0.866, 7.079, 9.11], [4.487, 6.84, 8.287], [4.73, 12.508, 5.672], [1.034, 11.673, 1.87], [5.422, 9.691, 3.087], [9.893, 4.202, 0.986], [8.509, 5.242, 8.462], [9.736, 6.706, 11.753], [11.921, 7.187, 1.474], [2.548, 10.572, 7.984], [9.05, 10.634, 1.691], [7.248, 5.113, 6.477], [9.162, 12.304, 0.007], [3.43, 2.702, 13.287], [2.195, 8.194, 2.751], [8.694, 8.711, 0.396], [12.041, 13.252, 3.918], [9.048, 2.169, 4.428], [12.316, 12.436, 1.737], [1.645, 5.929, 3.03], [10.867, 2.051, 0.947], [2.125, 0.242, 1.518], [11.266, 1.971, 7.379], [2.497, 11.873, 11.69], [8.575, 2.736, 11.371], [2.754, 11.252, 5.734], [12.148, 1.783, 10.852], [3.765, 2.916, 3.708], [13.289, 5.994, 10.898], [12.857, 12.513, 7.872], [12.484, 13.109, 11.667], [12.958, 9.943, 10.101], [0.679, 2.122, 9.765], [1.96, 5.437, 6.303]]}}, "structure_relaxed_by_dft": {"cubic_cell_side_angstrom": 13.499, "positions_angstrom": {"As": [[2.718, 5.476, 8.492], [7.116, 12.174, 10.476], [11.661, 12.088, 9.405], [13.362, 3.249, 7.411], [11.571, 8.274, 3.498], [10.798, 8.593, 12.373], [4.396, 4.553, 2.486], [6.482, 2.664, 6.68], [5.039, 1.094, 13.335], [4.402, 7.858, 4.516], [2.915, 8.601, 11.382], [10.445, 4.072, 5.715], [7.013, 3.9, 10.013], [10.182, 7.594, 6.304], [13.494, 10.214, 7.5], [5.115, 7.621, 10.561]], "Ge": [[4.539, 5.7, 11.999], [2.956, 3.235, 5.821], [10.928, 2.175, 3.21], [7.583, 3.82, 0.137], [5.969, 10.935, 4.977], [8.394, 10.597, 7.489]], "Se": [[4.371, 13.027, 1.604], [8.449, 10.251, 9.841], [8.161, 12.865, 6.761], [7.882, 12.256, 4.504], [5.777, 5.973, 3.872], [3.629, 12.979, 10.15], [10.45, 10.017, 6.497], [6.858, 11.682, 12.843], [6.547, 9.343, 6.679], [5.072, 11.298, 9.518], [9.358, 7.421, 4.04], [7.434, 1.91, 8.707], [4.291, 2.639, 7.693], [12.192, 4.007, 4.037], [11.489, 5.768, 9.944], [12.442, 7.231, 5.529], [2.617, 6.747, 12.925], [3.748, 10.335, 12.887], [6.428, 5.866, 13.472], [3.964, 3.46, 11.351], [6.591, 2.097, 1.416], [1.118, 1.778, 5.928], [12.771, 8.62, 0.307], [1.115, 7.198, 9.038], [4.676, 6.859, 8.375], [4.244, 12.418, 5.749], [0.826, 11.979, 1.692], [5.328, 9.646, 3.117], [9.477, 4.6, 1.33], [8.475, 5.321, 8.729], [10.414, 6.234, 11.982], [12.415, 6.839, 1.782], [2.42, 9.744, 7.593], [9.276, 10.486, 1.611], [7.22, 5.038, 6.746], [9.128, 12.123, 13.459], [3.069, 2.522, 13.347], [2.655, 7.689, 2.858], [8.985, 8.455, 0.454], [11.52, 13.413, 3.548], [8.967, 2.611, 4.472], [12.331, 13.061, 1.325], [2.163, 5.419, 2.923], [10.731, 2.65, 0.882], [2.322, 0.254, 2.412], [11.201, 2.302, 7.244], [2.344, 11.911, 11.945], [8.511, 2.975, 11.615], [2.552, 10.843, 5.497], [12.182, 1.857, 10.808], [4.167, 2.586, 3.884], [0.179, 6.052, 10.843], [13.272, 12.594, 7.673], [12.648, 13.126, 11.374], [12.628, 9.904, 9.751], [0.589, 2.458, 9.596], [2.388, 5.538, 6.096]]}}, "run_times": ["a learned potential's quench at 0.5 K/ps in LAMMPS, 4 melts to a run, 4 runs (400 atoms): 6,294 to 6,357 s each on 4 vCPUs (AMD EPYC).", "a learned potential's quench of 6 small cells in LAMMPS (79 atoms): 157 s on 4 vCPUs (Intel Xeon).", "r²SCAN-D3 relaxation, 6 runs (78 to 82 atoms): 157 to 666 s each on 16 vCPUs (AMD EPYC, Intel Xeon).", "r²SCAN-D3 single point, 6 runs (78 to 82 atoms): 8 to 12 s each on 16 vCPUs (AMD EPYC).", "HSE06 single point, 6 runs (78 to 82 atoms): 26 to 40 s each on 16 vCPUs (AMD EPYC)."]}